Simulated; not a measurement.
{"material": "P6₃/mmc Cd(10-10) on Cmcm DyCl₃(001)", "family": "metals on semiconductors and insulators", "design": {"substrate": "DyCl3", "film": "Cd", "fit": 1}, "method": "One abrupt interface between two stoichiometric slabs in vacuum, at 0 K, with the film strained to the substrate. Indices are on the axes of each space group's standard setting. Each crystal was relaxed beforehand in r²SCAN+rVV10 in VASP. The learned potential PET-MAD ranked its faces and endings, and with D3 chose the arrangement, and but for magnetic metals and some other magnets set the film's thinning and inner displacements and each slab's far face, which DFT holds as they are. r²SCAN+rVV10 in our DFT code (PAW, 480 eV, dipole correction) relaxed up to 6 Å on each side of the interface, and the same atoms of each slab alone, for up to three pairs of endings. The values are those of the pair with the highest work of separation less the cost of its two cuts, which is the potential's less what the bare slabs gain in DFT. Band edges are those of the unstrained bulk crystals in HSE06, plus any spin–orbit shift from r²SCAN in VASP, lined up by the atoms' potentials in each slab's middle, and followed to the interface along any field there.", "check_against_measurements": {"summary": "The barriers were compared with published measurements on 249 pairs, whatever face was measured and with a pair's two barriers related by its measured gap, and were 0.45 eV off for electrons and 0.53 for holes (root mean square), with the largest misses on wide gaps. Their differences between two substrates under one metal beat predicting none, though for electrons only narrowly without the gaps of over 5 eV, but those between two metals on one substrate didn't: they were 0.44 eV off against 0.38, though 70% of those measured at 0.2 eV or more had the right sign. The works were compared with those of 62 pairs, mostly from liquid drops on ceramics or glass and then raised by 28% (the median by which the solid metals' calculated surface energies exceed their liquids' measured surface tensions), and were 0.76 J/m² too high on average, most of all on nitrides, SiC and diamond, and their differences were worse than predicting none (1.04 against 0.54 J/m²). The dipole is unchecked. Where two metals' barriers were calculated to differ by 0.65 eV or more, the measured difference was typically a third of that, so a ranking of metals is the calculation's, and may not hold in real contacts. The 25 electron barriers that were calculated at 0.6 eV or less, with 1.5 eV or more for holes, were 0.5 eV too low on average. About a fifth of the library was added after this comparison: most of its magnets, ordered alloys and semimetals, every crystal of over 24 atoms, and those with Pr, Nd or a noble gas. Eleven electron barriers with those metals, seven of them Cr's, were then 0.77 eV off, or 0.43 without Cr on BN, which was 2.2 eV too low. Three more were stopped unfinished.", "properties": {"electron barrier": {"bar": "missed, with an error in a change of substrate of 0.63 eV, against a bar of 0.40 and 1.31 for predicting no change", "least_change_taken_as_resolved": "0.65 eV"}, "hole barrier": {"bar": "missed, with an error in a change of substrate of 0.80 eV, against a bar of 0.40 and 1.71 for predicting no change", "least_change_taken_as_resolved": "0.8 eV"}}, "failed": {"a barrier's change between two metals on one substrate": "an error of 0.44 eV, against a bar of 0.40 and 0.38 for predicting no change", "work of separation": "an error in a change of 1.04 J/m², against a bar of 0.45 and 0.54 for predicting no change"}}, "known_limit": "Against measurements of liquid metals on crystals with a gap, this method's works of separation did worse than predicting no change. They are those of ideal, clean faces, and can be many times the measured ones, above all on diamond, SiC and nitrides. Where our DFT code holds a lanthanide's 4f shell in the core, it uses pslibrary's PAW files with an added f projector. That projector was set by agreement with VASP, so a repeat in VASP isn't wholly independent.", "warnings": ["The 4f electrons of Dy are held in the core, as for a trivalent atom, by pslibrary's PAW files with an added f projector that was set by agreement with VASP.", "Nothing tests how far the two crystals would react in time, or whether this interface could be grown. Other faces, endings or oxygen contents can give very different values."], "caution": "Some of these results are doubtful; see the notes after them.", "substrate": {"formula": "DyCl3", "space_group": "Cmcm", "lattice_lengths_A": [3.777, 11.799, 8.463], "face": "(001)", "cells_in_the_ending": 1, "outer_planes_before_relaxing": "Cl, DyCl at 1.6 Å", "on_the_relaxed_bare_face": "each element's outermost atom lies at a depth of 0.0 Å for Cl and 1.7 Å for Dy", "hse06_gap_eV": 4.78, "r2scan_rvv10_gap_without_spin_orbit_coupling_eV": 3.98, "spin_orbit_coupling_included": true, "bare_ionisation_energy_eV": 8.62, "bare_electron_affinity_eV": 3.83}, "film": {"formula": "Cd", "space_group": "P6_3/mmc", "lattice_lengths_A": [2.981, 2.981, 5.549], "face": "(10-10)", "cells_in_the_ending": 1, "outer_planes_before_relaxing": "Cd, Cd at 0.9 Å, Cd at 2.6 Å", "note": "The lattice lengths are the unstrained crystal's, and the bare levels the strained film's.", "bare_work_function_eV": 4.14}, "fit": "4 cells of Cd(10-10) on 3 of DyCl₃(001), with [2-423] along [310], in 66.8 Å² and 100 atoms; the film is strained by +2.1% and −1.1% in the plane and −0.2% along its normal", "values": {"electron_barrier_eV": 0.28, "hole_barrier_eV": 4.5, "work_of_separation_J_per_m2": 0.21, "shortest_distance_across_A": 3.1, "interface_dipole_eV": 0.02}, "standard_errors": {"electron_barrier_eV": 0.2, "hole_barrier_eV": 0.2, "interface_dipole_eV": 0.2}, "definitions": {"electron_barrier_eV": "The substrate's conduction edge less the Fermi level.", "hole_barrier_eV": "The Fermi level less the substrate's valence edge.", "work_of_separation_J_per_m2": "The energy to part the interface into two relaxed slabs, with the film still strained.", "shortest_distance_across_A": "The shortest distance between an atom of the substrate and one of the film.", "interface_dipole_eV": "How far joining raises the film's levels against the substrate's, from where a common vacuum level puts them.", "standard_errors": "Rough allowances for tied endings, a field in a slab, charge in r²SCAN's bands or a semimetal's gap on the k-mesh. They aren't statistical, and leave out the method's own error."}, "search": ["the learned potential PET-MAD, with D3's dispersion, relaxed 32 placings, and has a work of separation of 0.26 J/m² for this one", "DyCl₃ ends, before relaxing and in one cell of its face, in Cl, DyCl at 1.6 Å", "Cd ends, before relaxing and in one cell of its face, in Cd, Cd at 0.9 Å, Cd at 2.6 Å", "the potential has no spin, and was given Y in place of Dy"], "other_endings": [], "bonding": "shortest distance across 3.10 Å (Cd–Cl, the film's atom first); contacts within 1.17 times their covalent radii and 0.7 Å of both atoms' shortest: none", "structure": {"cell_A": [[5.665, 5.899, 0.0], [-5.665, 5.899, 0.0], [0.0, 0.0, 48.0]], "symbols": "Cl Dy Cl Cl Cl Dy Cl Cl Cl Dy Cl Cl Cl Dy Cl Cl Cl Dy Cl Cl Cl Dy Cl Cl Cl Dy Cl Cl Cl Dy Cl Cl Cl Dy Cl Cl Cl Dy Cl Cl Cl Dy Cl Cl Cl Dy Cl Cl Cl Dy Cl Cl Cl Dy Cl Cl Cl Dy Cl Cl Cd Cd Cd Cd Cd Cd Cd Cd Cd Cd Cd Cd Cd Cd Cd Cd Cd Cd Cd Cd Cd Cd Cd Cd Cd Cd Cd Cd Cd Cd Cd Cd Cd Cd Cd Cd Cd Cd Cd Cd", "substrate_atoms": 60, "positions_from_the_learned_potential_A": [[-0.0, 9.77, 6.87], [1.88, 8.81, 8.54], [-0.0, 6.9, 8.41], [-0.0, 10.08, 10.08], [1.89, 7.64, 11.2], [0.0, 8.93, 12.77], [-3.78, 4.89, 12.77], [1.89, 7.64, 14.32], [-0.0, 10.06, 15.45], [1.89, 8.77, 17.0], [0.0, 6.91, 17.0], [-0.0, 10.06, 18.55], [1.89, 7.64, 19.68], [0.0, 8.93, 21.23], [-3.78, 4.89, 21.23], [1.89, 7.65, 22.84], [0.0, 10.12, 23.94], [1.88, 8.83, 25.43], [-0.0, 6.94, 25.67], [0.0, 9.84, 27.15], [1.89, 3.87, 6.87], [-1.89, 8.81, 8.54], [-3.78, 6.9, 8.41], [1.89, 4.18, 10.08], [-1.89, 7.64, 11.2], [1.89, 3.03, 12.77], [3.78, 4.89, 12.77], [-1.89, 7.64, 14.32], [1.89, 4.16, 15.45], [-1.89, 8.77, 17.0], [-3.78, 6.91, 17.0], [1.89, 4.16, 18.55], [-1.89, 7.64, 19.68], [1.89, 3.03, 21.23], [3.78, 4.89, 21.23], [-1.88, 7.65, 22.84], [1.89, 4.22, 23.92], [-1.89, 8.84, 25.43], [-3.77, 6.94, 25.66], [1.87, 3.96, 27.11], [-1.89, 3.87, 6.87], [-0.0, 2.91, 8.54], [3.78, 6.9, 8.41], [-1.89, 4.18, 10.08], [0.0, 1.74, 11.2], [-1.89, 3.03, 12.77], [-0.0, 4.89, 12.77], [-0.0, 1.74, 14.32], [-1.89, 4.16, 15.45], [0.0, 2.87, 17.0], [3.78, 6.91, 17.0], [-1.89, 4.16, 18.55], [-0.0, 1.74, 19.68], [-1.89, 3.03, 21.23], [-0.0, 4.89, 21.23], [-0.0, 1.75, 22.83], [-1.9, 4.21, 23.92], [0.01, 2.94, 25.41], [3.78, 6.95, 25.7], [-1.87, 3.99, 27.11], [-3.39, 8.09, 41.13], [-0.55, 3.67, 40.64], [2.29, 3.67, 38.5], [-0.54, 5.15, 37.84], [-3.38, 8.1, 35.98], [-0.55, 3.67, 35.12], [2.23, 3.67, 33.18], [-0.65, 5.14, 32.58], [1.53, 2.15, 30.32], [-1.32, 3.64, 30.03], [-3.39, 5.14, 41.13], [-0.55, 0.72, 40.64], [-3.38, 6.62, 38.5], [-0.54, 2.2, 37.84], [-3.38, 5.15, 35.98], [-0.55, 0.72, 35.12], [-3.41, 6.65, 33.22], [-0.67, 2.19, 32.59], [-3.99, 5.12, 30.47], [4.28, 6.58, 30.02], [2.27, 8.09, 41.13], [-0.55, 9.57, 40.64], [-3.38, 3.67, 38.5], [-0.54, 11.05, 37.84], [2.29, 8.1, 35.98], [-0.55, 9.57, 35.12], [-3.43, 3.67, 33.27], [-0.62, 11.05, 32.57], [1.62, 8.1, 30.41], [-1.49, 9.55, 30.1], [2.27, 5.14, 41.13], [-0.55, 6.62, 40.64], [2.29, 6.62, 38.5], [-0.54, 8.1, 37.84], [2.29, 5.15, 35.98], [-0.55, 6.62, 35.12], [2.25, 6.61, 33.22], [-0.6, 8.09, 32.59], [1.53, 5.15, 30.32], [-1.34, 6.64, 30.03]], "relaxed_positions_A": [[-0.0, 9.77, 6.87], [1.88, 8.81, 8.54], [-0.0, 6.9, 8.41], [-0.0, 10.08, 10.08], [1.89, 7.64, 11.2], [0.0, 8.93, 12.77], [-3.78, 4.89, 12.77], [1.89, 7.64, 14.32], [0.0, 10.06, 15.45], [1.89, 8.77, 17.0], [0.0, 6.91, 17.0], [0.0, 10.06, 18.55], [1.89, 7.64, 19.68], [0.0, 8.93, 21.23], [-3.78, 4.89, 21.23], [1.89, 7.64, 22.81], [-0.01, 10.09, 23.88], [1.88, 8.83, 25.41], [0.0, 6.93, 25.62], [0.0, 9.87, 27.06], [1.89, 3.87, 6.87], [-1.89, 8.81, 8.54], [-3.78, 6.9, 8.41], [1.89, 4.18, 10.08], [-1.89, 7.64, 11.2], [1.89, 3.03, 12.77], [3.78, 4.89, 12.77], [-1.89, 7.64, 14.32], [1.89, 4.16, 15.45], [-1.89, 8.77, 17.0], [-3.78, 6.91, 17.0], [1.89, 4.16, 18.55], [-1.89, 7.64, 19.68], [1.89, 3.03, 21.23], [3.78, 4.89, 21.23], [-1.88, 7.64, 22.81], [1.89, 4.19, 23.86], [-1.89, 8.83, 25.43], [-3.78, 6.92, 25.61], [1.87, 3.97, 27.03], [-1.89, 3.87, 6.87], [-0.0, 2.91, 8.54], [3.78, 6.9, 8.41], [-1.89, 4.18, 10.08], [0.0, 1.74, 11.2], [-1.89, 3.03, 12.77], [0.0, 4.89, 12.77], [0.0, 1.74, 14.32], [-1.89, 4.16, 15.45], [0.0, 2.87, 17.0], [3.78, 6.91, 17.0], [-1.89, 4.16, 18.55], [0.0, 1.74, 19.68], [-1.89, 3.03, 21.23], [0.0, 4.89, 21.23], [-0.0, 1.73, 22.8], [-1.89, 4.18, 23.86], [0.01, 2.92, 25.4], [3.77, 6.94, 25.63], [-1.87, 4.01, 27.02], [-3.57, 8.08, 41.11], [-0.73, 3.66, 40.62], [2.11, 3.66, 38.48], [-0.72, 5.14, 37.82], [-3.55, 8.09, 35.95], [-0.72, 3.66, 35.1], [2.08, 3.66, 33.23], [-0.79, 5.15, 32.58], [1.67, 2.16, 30.32], [-1.18, 3.65, 30.01], [-3.57, 5.13, 41.11], [-0.73, 0.71, 40.62], [-3.55, 6.61, 38.48], [-0.72, 2.19, 37.82], [-3.55, 5.14, 35.95], [-0.72, 0.71, 35.1], [-3.57, 6.64, 33.24], [-0.8, 2.18, 32.62], [-3.86, 5.13, 30.44], [4.48, 6.6, 29.99], [2.1, 8.08, 41.11], [-0.73, 9.56, 40.62], [-3.55, 3.66, 38.48], [-0.72, 11.04, 37.82], [2.11, 8.09, 35.95], [-0.72, 9.56, 35.1], [-3.59, 3.66, 33.28], [-0.67, 11.05, 32.57], [1.77, 8.09, 30.41], [-1.35, 9.55, 30.06], [2.1, 5.13, 41.11], [-0.73, 6.61, 40.62], [2.11, 6.61, 38.48], [-0.72, 8.09, 37.82], [2.11, 5.14, 35.95], [-0.72, 6.61, 35.1], [2.09, 6.59, 33.25], [-0.69, 8.08, 32.6], [1.69, 5.16, 30.37], [-1.17, 6.64, 29.98]], "largest_force_eV_per_A": 0.029}, "notes_on_the_results": {"warnings": ["The Fermi level has reached r²SCAN's own conduction band, whose carriers hold it back, so the barriers are less sure. The edges are read just behind the relaxed atoms."]}, "run_times": ["structure search with the learned potential PET-MAD and D3 (100 atoms): 99 s on 16 vCPUs (Intel Xeon).", "r²SCAN+rVV10 potentials and edges of a bulk crystal in our DFT code (8 atoms): 7 s on 16 vCPUs (AMD EPYC).", "HSE06 band edges of a bulk crystal in our DFT code (8 atoms): 21 s on 16 vCPUs (AMD EPYC).", "r²SCAN+rVV10 relaxation of a slab in our DFT code, 3 runs (40 to 100 atoms): 46 to 120 s each on 16 vCPUs (AMD EPYC).", "r²SCAN+rVV10 single point of a slab in our DFT code, 3 runs (40 to 100 atoms): 39 to 290 s each on 16 vCPUs (AMD EPYC, Intel Xeon)."]}